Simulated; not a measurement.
{"formula": "TiMoB3", "space_group": "Cmcm", "property": "Bader charges", "method": {"name": "r²SCAN, with Bader's analysis of the density", "program": "our DFT code", "known_error": "In our tests on over 100 crystals, our DFT code's and VASP's mean charges of an element differed by 0.01 e in the median, and by about 0.3 e at most, in perchlorates, where our DFT code's match a calculation with all the electrons."}, "notes": ["A Bader charge is not an oxidation state: in a salt it's usually smaller, and in an alloy it also counts how the atoms share the space.", "Our own script averages the atoms' charges, and gives any maximum of the density on a bond between two like atoms of a non-metal or metalloid to those atoms.", "Electrons between the atoms, as in an electride, count as an atom's unless the density has a maximum there."], "structure": {"cell": {"a": 3.181, "b": 18.969, "c": 3.053}, "sites": [["Ti", "4c", 0, 0.07, 0.25], ["Mo", "4c", 0, 0.7962, 0.25], ["B", "4c", 0, 0.3849, 0.25], ["B", "4c", 0, 0.4773, 0.25], ["B", "4c", 0, 0.6642, 0.25]], "relaxed_in": "r²SCAN", "starting_structure": "a guess, made by putting other elements into another crystal's structure, and relaxing or resizing it with learned potentials"}, "values": {"mean_charges_e": {"Ti": 1.54, "Mo": 0.72, "B": -0.75}, "mean_basin_volumes_Å3": {"Ti": 8.2, "Mo": 12.8, "B": 8.4}}, "ground_state": {"method": "r²SCAN", "program": "our DFT code", "energy_above_hull_meV_per_atom": 16, "magnetic_order": "none"}, "run_times": {"this_property": ["Our DFT code, r²SCAN single point with Bader charges (10 atoms, 960 k-points): 26 s on 4 vCPUs (AMD EPYC)."]}}